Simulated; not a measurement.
{"material": "amorphous Ge₃₅Si₁₆Se₃₄.₃Te₁₄.₇", "family": "chalcogenide glasses", "design": {"Ge": 35, "As": 0, "Sb": 0, "Si": 16, "Ga": 0, "chalcogens": {"Se": 70, "Te": 30}}, "nominal_atomic_percent": {"Ge": 35, "Si": 16, "Se": 34.3, "Te": 14.7}, "method": "One small cell of this glass, which a learned potential quenched from the melt. r²SCAN-D3 in the DFT code relaxed the atoms without spin, in a cell whose volume the potential had set, and HSE06 was run on the result. A gap lies between a cell's highest filled and lowest empty levels at Γ. The gap without tail states leaves about four orbitals per hundred atoms out of each band. The formation energy is from the elements' crystals, with no correction. The quench is many orders of magnitude faster than any real melt's, and the glass has no hydrogen or pores, so a deposited film may be denser or lighter. This composition may crystallise or unmix when it is really melted. In tests r²SCAN-D3 lowered the potential's resting cells by 20 to 75 meV/atom, so the potential's structures are approximate.", "check_against_measurements": "None of these values has been checked against measurements.", "atoms_in_the_cell": {"Ge": 29, "Se": 28, "Si": 13, "Te": 12}, "shows_crystalline_order": false, "formation_energy_ev_per_atom": -0.092, "r2scan_gap_ev": 0.229, "r2scan_gap_without_tail_states_ev": 1.264, "hse06_gap_ev": 0.351, "hse06_gap_without_tail_states_ev": 1.635, "relaxation": {"converged": true, "steps": 13, "energy_change_ev": -1.985, "largest_force_left_ev_per_angstrom": 0.048}, "structure_from_the_learned_potential": {"cubic_cell_side_angstrom": 13.361, "positions_angstrom": {"Ge": [[2.015, 2.948, 8.063], [2.38, 10.823, 7.67], [7.372, 12.957, 1.76], [2.619, 12.392, 9.588], [8.985, 1.034, 3.52], [0.998, 11.191, 0.595], [12.711, 0.565, 2.315], [7.108, 1.01, 7.877], [6.805, 9.662, 12.697], [7.883, 0.05, 11.147], [12.823, 2.948, 7.86], [11.218, 2.853, 11.546], [3.218, 8.259, 11.718], [1.621, 6.199, 12.133], [12.297, 9.85, 7.044], [4.321, 10.927, 6.053], [4.085, 11.964, 11.461], [1.019, 8.714, 7.841], [10.88, 3.69, 1.622], [5.165, 9.723, 1.167], [5.739, 10.393, 10.612], [11.563, 2.835, 5.58], [3.216, 10.357, 13.092], [12.14, 11.978, 3.775], [12.861, 4.899, 11.424], [2.739, 3.647, 5.729], [11.336, 6.665, 12.298], [5.963, 11.269, 2.951], [10.464, 8.801, 5.488]], "Se": [[11.747, 7.449, 3.874], [12.054, 10.596, 12.692], [0.625, 8.763, 10.232], [8.203, 11.694, 13.058], [3.207, 4.809, 13.278], [1.024, 7.622, 0.719], [11.109, 10.719, 8.979], [1.833, 1.851, 4.392], [7.203, 10.702, 5.016], [1.283, 0.169, 1.013], [7.04, 1.056, 5.165], [0.473, 12.728, 10.586], [13.127, 4.255, 2.263], [6.321, 5.929, 11.722], [1.247, 5.584, 5.465], [4.395, 8.671, 9.64], [0.549, 10.213, 2.844], [10.293, 10.732, 2.699], [4.148, 8.65, 5.132], [4.731, 0.713, 7.274], [7.342, 4.336, 7.197], [6.85, 8.015, 7.598], [8.556, 6.734, 1.135], [9.033, 3.92, 11.766], [5.016, 7.386, 1.739], [7.46, 6.98, 4.283], [4.623, 2.288, 10.696], [10.175, 6.725, 6.814]], "Si": [[12.308, 8.414, 0.226], [9.887, 5.22, 0.077], [13.129, 2.506, 3.715], [7.818, 7.504, 12.457], [12.817, 10.707, 10.459], [6.941, 3.355, 5.17], [5.497, 0.496, 11.862], [3.402, 1.247, 9.032], [1.207, 6.284, 7.632], [6.383, 8.612, 5.455], [11.873, 9.118, 2.387], [4.563, 6.629, 13.005], [7.988, 6.424, 6.433]], "Te": [[7.445, 11.698, 9.073], [12.405, 5.419, 8.826], [3.784, 12.277, 3.862], [5.55, 1.272, 0.895], [9.612, 7.779, 10.71], [10.646, 0.317, 5.609], [11.078, 1.559, 9.276], [9.297, 3.81, 3.878], [10.829, 1.245, 0.514], [2.967, 5.192, 9.082], [4.855, 4.196, 4.115], [0.375, 12.034, 6.435]]}}, "structure_relaxed_by_dft": {"cubic_cell_side_angstrom": 13.361, "positions_angstrom": {"Ge": [[1.974, 3.034, 8.25], [2.412, 10.936, 7.444], [7.29, 12.887, 1.823], [2.472, 12.328, 9.562], [8.864, 1.2, 3.484], [0.992, 11.153, 0.557], [12.766, 0.531, 2.375], [6.588, 1.1, 8.186], [6.704, 9.633, 12.685], [7.904, 13.264, 11.365], [12.778, 3.147, 7.772], [11.587, 2.721, 11.667], [3.323, 8.08, 11.714], [1.665, 6.221, 12.022], [12.234, 9.83, 6.992], [4.595, 10.987, 6.212], [3.928, 11.895, 11.461], [1.087, 8.868, 7.851], [10.879, 3.806, 1.762], [4.997, 9.663, 1.107], [5.59, 10.362, 10.584], [11.546, 2.691, 5.472], [3.081, 10.197, 12.991], [12.179, 11.948, 3.806], [12.981, 5.024, 11.195], [2.662, 3.563, 5.9], [11.405, 6.666, 12.155], [5.74, 11.234, 2.846], [10.3, 8.846, 5.434]], "Se": [[11.793, 7.515, 3.95], [12.185, 10.568, 12.694], [0.674, 8.881, 10.222], [8.229, 11.499, 13.172], [3.216, 4.719, 13.095], [1.042, 7.447, 0.731], [10.993, 10.57, 8.973], [1.984, 1.929, 4.274], [7.329, 10.302, 4.351], [1.164, 0.126, 0.801], [6.852, 1.314, 5.105], [0.277, 12.811, 10.373], [13.14, 4.266, 2.277], [6.42, 5.858, 11.814], [1.296, 5.591, 5.498], [4.437, 8.482, 9.631], [0.591, 10.204, 2.742], [10.378, 10.729, 2.557], [4.045, 8.631, 5.274], [4.46, 0.783, 7.027], [7.682, 4.336, 7.359], [7.045, 8.273, 7.509], [8.666, 6.75, 1.186], [9.255, 3.724, 11.937], [4.893, 7.369, 1.794], [7.345, 6.749, 4.385], [4.99, 1.971, 10.388], [10.273, 6.752, 6.805]], "Si": [[12.379, 8.291, 0.214], [10.006, 5.251, 0.069], [13.238, 2.471, 3.69], [7.841, 7.501, 12.538], [12.752, 10.726, 10.369], [6.91, 3.551, 5.317], [5.541, 0.265, 11.933], [3.324, 1.152, 8.958], [1.491, 6.444, 7.614], [6.261, 8.536, 5.362], [11.893, 9.069, 2.362], [4.621, 6.518, 13.052], [8.081, 6.48, 6.548]], "Te": [[7.3, 11.768, 9.163], [12.61, 5.683, 8.676], [3.682, 12.224, 4.006], [5.493, 1.249, 0.875], [9.571, 7.855, 10.764], [10.545, 0.216, 5.43], [10.931, 2.005, 9.164], [9.379, 4.01, 3.997], [10.633, 1.255, 1.072], [3.21, 5.236, 9.018], [4.739, 4.758, 4.863], [0.254, 12.084, 6.428]]}}, "run_times": ["a learned potential's quench at 0.5 K/ps in LAMMPS, 4 melts to a run, 4 runs (399 to 400 atoms): 5,292 to 5,705 s each on 4 vCPUs (AMD EPYC).", "a learned potential's quench of 6 small cells in LAMMPS (81 atoms): 304 s on 4 vCPUs (Intel Xeon).", "r²SCAN-D3 relaxation, 6 runs (80 to 82 atoms): 85 to 178 s each on 16 vCPUs (AMD EPYC, Intel Xeon).", "r²SCAN-D3 single point, 6 runs (80 to 82 atoms): 9 to 22 s each on 16 vCPUs (AMD EPYC, Intel Xeon).", "HSE06 single point, 6 runs (80 to 82 atoms): 27 to 56 s each on 16 vCPUs (AMD EPYC, Intel Xeon)."]}